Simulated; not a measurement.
{"formula": "Zr5ZnSb2", "space_group": "I4/mcm", "property": "plasma frequency and Fermi velocity", "method": {"name": "r²SCAN", "program": "The DFT code and BoltzTraP2 26.3.1", "known_error": "In our tests on 28 metals, its plasma frequencies missed the measured ones by 13% in the median and were mostly too high, most of all in the magnets Fe and FeSn, at 1.7 and 2.6 times the measured."}, "notes": ["BoltzTraP2 interpolated the bands from 430 irreducible k-points. The sums over the Fermi surface are at 300 K, without spin–orbit coupling. The plasma frequency is Drude's, unscreened. All electrons are taken to have one mean free path λ, which isn't calculated. Correlations that make electrons heavier are left out."], "values": {"plasma_frequency_eV": 2.59, "rms_fermi_velocity_1e5_m_per_s": 3.13, "resistivity_times_mean_free_path_1e-16_ohm_m2": 24.3, "lowest_plasma_frequency_eV": 2.02, "highest_plasma_frequency_eV": 3.46, "resistivity_times_mean_free_path_along_best_axis_1e-16_ohm_m2": 14.5, "resistivity_times_mean_free_path_along_worst_axis_1e-16_ohm_m2": 36.5}, "structure": {"cell": {"a": 11.105, "c": 5.547}, "sites": [["Zr", "4b", 0, 0.5, 0.25], ["Zr", "16k", 0.0764, 0.2142, 0], ["Zn", "4a", 0, 0, 0.25], ["Sb", "8h", 0.1633, 0.6633, 0]], "relaxed_in": "r²SCAN", "starting_structure": "a guess, made by putting other elements into another crystal's structure, and relaxing or resizing it with learned potentials"}, "ground_state": {"method": "r²SCAN", "program": "dft", "energy_above_hull_meV_per_atom": 0, "magnetic_order": "none"}, "notes_on_the_results": {"notes": ["The plasma frequency is 2.02 eV in the ab plane and 3.46 along c, with a root mean square of 2.59. On their own k-mesh, these sums have 0.56 states per eV and atom at the Fermi level.", "The resistivity times λ is 36.5 × 10⁻¹⁶ Ω m² in the ab plane and 14.5 along c, with a harmonic mean of 24.3."]}, "run_times": {"this_property": ["r²SCAN single point with band energies, 7 runs (16 atoms, 160 k-points): from 12 s (bands at 42 k-points) to 39 s (bands at 320 k-points) on 16 vCPUs (AMD EPYC), summing to 3.4 min.", "BoltzTraP2, band interpolation and Boltzmann transport, 4 runs (16 atoms): from 3 s (10 bands, 42 irreducible k-points) to 4 s (11 bands, 430 irreducible k-points) on 4 vCPUs (AMD EPYC), summing to 15 s.", "Together these used 56 vCPU-minutes."]}}